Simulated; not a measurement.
{"material": "Fm-3m HfN(100) on Pbca ZnSb(010)", "family": "metals on semiconductors and insulators", "design": {"substrate": "ZnSb", "film": "HfN", "fit": 1}, "method": "One abrupt interface between two stoichiometric slabs in vacuum, at 0 K, with the film strained to the substrate. Indices are on the axes of each space group's standard setting. Each crystal was relaxed beforehand in r²SCAN+rVV10 in VASP. The learned potential PET-MAD ranked its faces and endings, and with D3 chose the arrangement, and but for magnetic metals and some other magnets set the film's thinning and inner displacements and each slab's far face, which DFT holds as they are. r²SCAN+rVV10 in our DFT code (PAW, 480 eV, dipole correction) relaxed up to 6 Å on each side of the interface, and the same atoms of each slab alone, for up to three pairs of endings. The values are those of the pair with the highest work of separation less the cost of its two cuts, which is the potential's less what the bare slabs gain in DFT. Band edges are those of the unstrained bulk crystals in HSE06, plus any spin–orbit shift, lined up by the atoms' potentials in each slab's middle, and followed to the interface along any field there. The spin–orbit shifts of ZnSb are from r²SCAN in VASP.", "check_against_measurements": {"summary": "The barriers were compared with published measurements on 249 pairs, whatever face was measured and with a pair's two barriers related by its measured gap, and were 0.45 eV off for electrons and 0.53 for holes (root mean square), with the largest misses on wide gaps. Their differences between two substrates under one metal beat predicting none, though for electrons only narrowly without the gaps of over 5 eV, but those between two metals on one substrate didn't: they were 0.44 eV off against 0.38, though 70% of those measured at 0.2 eV or more had the right sign. The works were compared with those of 62 pairs, mostly from liquid drops on ceramics or glass and then raised by 28% (the median by which the solid metals' calculated surface energies exceed their liquids' measured surface tensions), and were 0.76 J/m² too high on average, most of all on nitrides, SiC and diamond, and their differences were worse than predicting none (1.04 against 0.54 J/m²). The dipole is unchecked. Where two metals' barriers were calculated to differ by 0.65 eV or more, the measured difference was typically a third of that, so a ranking of metals is the calculation's, and may not hold in real contacts. The 25 electron barriers that were calculated at 0.6 eV or less, with 1.5 eV or more for holes, were 0.5 eV too low on average. About a fifth of the library was added after this comparison: most of its magnets, ordered alloys and semimetals, every crystal of over 24 atoms, and those with Pr, Nd or a noble gas. Eleven electron barriers with those metals, seven of them Cr's, were then 0.77 eV off, or 0.43 without Cr on BN, which was 2.2 eV too low. Three more were stopped unfinished.", "properties": {"electron barrier": {"bar": "missed, with an error in a change of substrate of 0.63 eV, against a bar of 0.40 and 1.31 for predicting no change", "least_change_taken_as_resolved": "0.65 eV"}, "hole barrier": {"bar": "missed, with an error in a change of substrate of 0.80 eV, against a bar of 0.40 and 1.71 for predicting no change", "least_change_taken_as_resolved": "0.8 eV"}}, "failed": {"a barrier's change between two metals on one substrate": "an error of 0.44 eV, against a bar of 0.40 and 0.38 for predicting no change", "work of separation": "an error in a change of 1.04 J/m², against a bar of 0.45 and 0.54 for predicting no change"}}, "known_limit": "Against measurements of liquid metals on crystals with a gap, this method's works of separation did worse than predicting no change. They are those of ideal, clean faces, and can be many times the measured ones, above all on diamond, SiC and nitrides.", "warnings": ["Nothing tests how far the two crystals would react in time, or whether this interface could be grown. Other faces, endings or oxygen contents can give very different values."], "caution": "Some of these results are doubtful; see the notes after them.", "substrate": {"formula": "ZnSb", "space_group": "Pbca", "lattice_lengths_A": [6.194, 7.691, 8.097], "face": "(010)", "cells_in_the_ending": 1, "outer_planes_before_relaxing": "Zn₂Sb₂, Zn₂Sb₂ at 1.5 Å", "on_the_relaxed_bare_face": "each element's outermost atom lies at a depth of 0.0 Å for Sb and 1.0 Å for Zn", "hse06_gap_eV": 0.57, "r2scan_rvv10_gap_without_spin_orbit_coupling_eV": 0.43, "spin_orbit_coupling_included": true, "bare_ionisation_energy_eV": 4.55, "bare_electron_affinity_eV": 3.97}, "film": {"formula": "HfN", "space_group": "Fm-3m", "lattice_lengths_A": [4.514, 4.514, 4.514], "face": "(100)", "cells_in_the_ending": 1, "outer_planes_before_relaxing": "HfN, HfN at 2.3 Å", "on_the_relaxed_bare_face": "each element's outermost atom lies at a depth of 0.0 Å for N and 0.2 Å for Hf", "note": "The lattice lengths are the unstrained crystal's, and the bare levels the strained film's.", "bare_work_function_eV": 2.18}, "fit": "10 cells of HfN(100) on 2 of ZnSb(010), with [011] along [100], in 100.3 Å² and 216 atoms; the film is strained by +1.5% and −3.0% in the plane and +0.4% along its normal", "values": {"electron_barrier_eV": 0.65, "hole_barrier_eV": -0.07, "work_of_separation_J_per_m2": 1.39, "shortest_distance_across_A": 2.88, "interface_dipole_eV": -2.44}, "standard_errors": {"electron_barrier_eV": 0.2, "hole_barrier_eV": 0.2, "interface_dipole_eV": 0.2}, "definitions": {"electron_barrier_eV": "The substrate's conduction edge less the Fermi level.", "hole_barrier_eV": "The Fermi level less the substrate's valence edge.", "work_of_separation_J_per_m2": "The energy to part the interface into two relaxed slabs, with the film still strained.", "shortest_distance_across_A": "The shortest distance between an atom of the substrate and one of the film.", "interface_dipole_eV": "How far joining raises the film's levels against the substrate's, from where a common vacuum level puts them.", "standard_errors": "Rough allowances for tied endings, a field in a slab, charge in r²SCAN's bands or a semimetal's gap on the k-mesh. They aren't statistical, and leave out the method's own error."}, "search": ["the learned potential PET-MAD, with D3's dispersion, relaxed 32 placings, and has a work of separation of 1.23 J/m² for this one", "ZnSb ends, before relaxing and in one cell of its face, in Zn₂Sb₂, Zn₂Sb₂ at 1.5 Å", "HfN ends, before relaxing and in one cell of its face, in HfN, HfN at 2.3 Å"], "other_endings": [], "bonding": "shortest distance across 2.88 Å (N–Zn, the film's atom first); contacts within 1.17 times their covalent radii and 0.7 Å of both atoms' shortest: Hf–Zn 8.0 per nm² at 2.90–2.97 Å, Hf–Sb 6.0 per nm² at 2.96–3.42 Å", "structure": {"cell_A": [[6.194, 0.0, 0.0], [0.0, 16.194, 0.0], [0.0, 0.0, 50.4]], "symbols": "Zn Zn Sb Sb Sb Sb Zn Zn Zn Zn Sb Sb Sb Sb Zn Zn Zn Zn Sb Sb Sb Sb Zn Zn Zn Zn Sb Sb Sb Sb Zn Zn Zn Zn Sb Sb Sb Sb Zn Zn Zn Zn Sb Sb Sb Sb Zn Zn Zn Zn Sb Sb Sb Sb Zn Zn Zn Zn Sb Sb Sb Sb Zn Zn Zn Zn Sb Sb Sb Sb Zn Zn Zn Zn Sb Sb Sb Sb Zn Zn Zn Zn Sb Sb Sb Sb Zn Zn Zn Zn Sb Sb Sb Sb Zn Zn Hf N Hf N Hf N Hf N Hf N Hf N Hf N Hf N Hf N Hf N Hf N Hf N Hf N Hf N Hf N Hf N Hf N Hf N Hf N Hf N Hf N Hf N Hf N Hf N Hf N Hf N Hf N Hf N Hf N Hf N Hf N Hf N Hf N Hf N Hf N Hf N Hf N Hf N Hf N Hf N Hf N Hf N Hf N Hf N Hf N Hf N Hf N Hf N Hf N Hf N Hf N Hf N Hf N Hf N Hf N Hf N Hf N Hf N Hf N Hf N", "substrate_atoms": 96, "positions_from_the_learned_potential_A": [[2.54, 7.17, 8.63], [5.64, 4.98, 8.62], [0.86, 0.86, 7.67], [3.95, 3.2, 7.66], [5.23, 7.44, 9.24], [2.13, 4.7, 9.24], [3.18, 1.38, 9.42], [0.09, 2.67, 9.42], [0.2, 7.08, 11.61], [3.3, 5.07, 11.6], [2.18, 0.89, 11.82], [5.28, 3.17, 11.82], [3.98, 7.21, 13.07], [0.88, 4.93, 13.07], [5.95, 1.02, 13.24], [2.86, 3.02, 13.24], [2.86, 7.07, 15.47], [5.95, 5.07, 15.47], [0.88, 0.89, 15.64], [3.98, 3.16, 15.64], [5.31, 7.21, 16.91], [2.22, 4.93, 16.91], [3.34, 1.02, 17.08], [0.24, 3.02, 17.08], [0.24, 7.07, 19.31], [3.34, 5.07, 19.31], [2.22, 0.89, 19.48], [5.31, 3.16, 19.48], [3.98, 7.21, 20.76], [0.88, 4.93, 20.76], [5.95, 1.02, 20.93], [2.86, 3.02, 20.93], [2.86, 7.07, 23.16], [5.95, 5.07, 23.16], [0.88, 0.89, 23.33], [3.98, 3.16, 23.33], [5.32, 7.2, 24.58], [2.22, 4.95, 24.58], [3.24, 1.07, 24.92], [0.28, 3.05, 24.67], [0.22, 7.1, 27.01], [3.31, 5.06, 27.01], [2.02, 0.87, 27.42], [5.31, 3.24, 26.99], [4.06, 7.31, 28.37], [0.96, 4.86, 28.37], [5.59, 1.2, 28.67], [3.12, 2.98, 28.73], [2.54, 15.27, 8.63], [5.64, 13.08, 8.62], [0.86, 8.95, 7.67], [3.95, 11.29, 7.66], [5.23, 15.54, 9.24], [2.13, 12.8, 9.24], [3.18, 9.48, 9.42], [0.09, 10.77, 9.42], [0.2, 15.18, 11.61], [3.3, 13.16, 11.6], [2.18, 8.98, 11.82], [5.28, 11.26, 11.82], [3.98, 15.31, 13.07], [0.88, 13.03, 13.07], [5.95, 9.12, 13.24], [2.86, 11.12, 13.24], [2.86, 15.17, 15.47], [5.95, 13.17, 15.47], [0.88, 8.98, 15.64], [3.98, 11.26, 15.64], [5.31, 15.31, 16.91], [2.22, 13.03, 16.91], [3.34, 9.12, 17.08], [0.24, 11.12, 17.08], [0.24, 15.17, 19.31], [3.34, 13.17, 19.31], [2.22, 8.98, 19.48], [5.31, 11.26, 19.48], [3.98, 15.31, 20.76], [0.88, 13.03, 20.76], [5.95, 9.12, 20.93], [2.86, 11.12, 20.93], [2.86, 15.17, 23.16], [5.95, 13.17, 23.16], [0.88, 8.98, 23.33], [3.98, 11.26, 23.33], [5.24, 15.35, 24.56], [2.15, 12.99, 24.56], [3.38, 9.1, 24.67], [0.14, 11.07, 24.91], [6.19, 15.31, 26.98], [3.1, 13.06, 26.97], [2.21, 8.93, 26.99], [5.12, 11.28, 27.42], [3.92, 15.18, 28.41], [0.82, 13.17, 28.41], [0.03, 9.18, 28.73], [2.52, 10.98, 28.66], [5.3, 9.35, 42.53], [3.75, 10.97, 42.74], [3.74, 10.97, 40.36], [5.29, 9.35, 40.38], [5.29, 9.35, 38.11], [3.74, 10.97, 38.11], [3.74, 10.97, 35.84], [5.29, 9.35, 35.88], [5.3, 9.37, 33.61], [3.74, 10.97, 33.51], [3.75, 10.97, 31.31], [5.26, 9.38, 31.39], [5.3, 6.11, 42.53], [3.75, 7.73, 42.74], [3.74, 7.73, 40.36], [5.29, 6.11, 40.38], [5.29, 6.11, 38.11], [3.74, 7.73, 38.11], [3.74, 7.73, 35.84], [5.29, 6.11, 35.88], [5.29, 6.11, 33.62], [3.75, 7.73, 33.53], [3.74, 7.71, 31.29], [5.29, 6.1, 31.38], [5.3, 2.87, 42.53], [3.75, 4.49, 42.74], [3.74, 4.49, 40.36], [5.29, 2.87, 40.38], [5.29, 2.87, 38.11], [3.74, 4.49, 38.11], [3.74, 4.49, 35.83], [5.29, 2.87, 35.88], [5.28, 2.86, 33.61], [3.73, 4.48, 33.5], [3.73, 4.47, 31.3], [5.31, 2.91, 31.42], [5.3, 15.83, 42.53], [3.75, 1.25, 42.74], [3.74, 1.25, 40.36], [5.29, 15.83, 40.38], [5.29, 15.83, 38.11], [3.74, 1.26, 38.11], [3.74, 1.25, 35.84], [5.29, 15.83, 35.89], [5.29, 15.83, 33.61], [3.75, 1.25, 33.47], [3.8, 1.26, 31.08], [5.31, 15.79, 31.44], [5.3, 12.59, 42.53], [3.75, 14.21, 42.74], [3.74, 14.21, 40.36], [5.29, 12.59, 40.38], [5.29, 12.59, 38.11], [3.74, 14.21, 38.11], [3.74, 14.21, 35.84], [5.29, 12.59, 35.88], [5.3, 12.58, 33.6], [3.74, 14.21, 33.52], [3.73, 14.24, 31.3], [5.28, 12.57, 31.36], [2.2, 9.35, 42.53], [0.65, 10.97, 42.74], [0.65, 10.97, 40.36], [2.2, 9.35, 40.38], [2.19, 9.35, 38.11], [0.64, 10.97, 38.11], [0.64, 10.97, 35.85], [2.2, 9.35, 35.88], [2.19, 9.36, 33.61], [0.65, 10.97, 33.47], [0.71, 10.96, 31.04], [2.21, 9.31, 31.42], [2.2, 6.11, 42.53], [0.65, 7.73, 42.74], [0.65, 7.73, 40.36], [2.2, 6.11, 40.38], [2.19, 6.11, 38.11], [0.64, 7.73, 38.11], [0.64, 7.73, 35.83], [2.19, 6.11, 35.88], [2.19, 6.11, 33.62], [0.64, 7.74, 33.5], [0.64, 7.75, 31.3], [2.19, 6.12, 31.38], [2.2, 2.87, 42.53], [0.65, 4.49, 42.74], [0.65, 4.49, 40.36], [2.2, 2.87, 40.38], [2.19, 2.87, 38.11], [0.64, 4.49, 38.11], [0.64, 4.49, 35.84], [2.19, 2.87, 35.88], [2.2, 2.85, 33.61], [0.65, 4.49, 33.53], [0.64, 4.5, 31.29], [2.17, 2.84, 31.39], [2.2, 15.83, 42.53], [0.65, 1.25, 42.74], [0.65, 1.25, 40.36], [2.2, 15.83, 40.38], [2.19, 15.83, 38.11], [0.64, 1.26, 38.11], [0.65, 1.25, 35.84], [2.2, 15.83, 35.88], [2.2, 15.84, 33.6], [0.64, 1.25, 33.51], [0.66, 1.25, 31.3], [2.18, 15.84, 31.35], [2.2, 12.59, 42.53], [0.65, 14.21, 42.74], [0.65, 14.21, 40.36], [2.2, 12.59, 40.38], [2.19, 12.59, 38.11], [0.64, 14.21, 38.11], [0.64, 14.21, 35.84], [2.19, 12.59, 35.88], [2.19, 12.58, 33.61], [0.65, 14.2, 33.52], [0.64, 14.17, 31.29], [2.22, 12.62, 31.44]], "relaxed_positions_A": [[2.54, 7.17, 8.63], [5.64, 4.98, 8.62], [0.86, 0.86, 7.67], [3.95, 3.2, 7.66], [5.23, 7.44, 9.24], [2.13, 4.7, 9.24], [3.18, 1.38, 9.42], [0.09, 2.67, 9.42], [0.2, 7.08, 11.61], [3.3, 5.07, 11.6], [2.18, 0.89, 11.82], [5.28, 3.17, 11.82], [3.98, 7.21, 13.07], [0.88, 4.93, 13.07], [5.95, 1.02, 13.24], [2.86, 3.02, 13.24], [2.86, 7.07, 15.47], [5.95, 5.07, 15.47], [0.88, 0.89, 15.64], [3.98, 3.16, 15.64], [5.31, 7.21, 16.91], [2.22, 4.93, 16.91], [3.34, 1.02, 17.08], [0.24, 3.02, 17.08], [0.24, 7.07, 19.31], [3.34, 5.07, 19.31], [2.22, 0.89, 19.48], [5.31, 3.16, 19.48], [3.98, 7.21, 20.76], [0.88, 4.93, 20.76], [5.95, 1.02, 20.93], [2.86, 3.02, 20.93], [2.86, 7.07, 23.16], [5.95, 5.07, 23.16], [0.88, 0.89, 23.33], [3.98, 3.16, 23.33], [5.35, 7.18, 24.6], [2.26, 4.97, 24.6], [3.25, 1.06, 24.9], [0.33, 3.07, 24.65], [0.23, 7.13, 27.06], [3.33, 5.05, 27.05], [2.04, 0.9, 27.41], [5.36, 3.25, 26.95], [4.06, 7.31, 28.39], [0.96, 4.87, 28.39], [5.6, 1.26, 28.69], [3.21, 2.99, 28.75], [2.54, 15.27, 8.63], [5.64, 13.08, 8.62], [0.86, 8.95, 7.67], [3.95, 11.29, 7.66], [5.23, 15.54, 9.24], [2.13, 12.8, 9.24], [3.18, 9.48, 9.42], [0.09, 10.77, 9.42], [0.2, 15.18, 11.61], [3.3, 13.16, 11.6], [2.18, 8.98, 11.82], [5.28, 11.26, 11.82], [3.98, 15.31, 13.07], [0.88, 13.03, 13.07], [5.95, 9.12, 13.24], [2.86, 11.12, 13.24], [2.86, 15.17, 15.47], [5.95, 13.17, 15.47], [0.88, 8.98, 15.64], [3.98, 11.26, 15.64], [5.31, 15.31, 16.91], [2.22, 13.03, 16.91], [3.34, 9.12, 17.08], [0.24, 11.12, 17.08], [0.24, 15.17, 19.31], [3.34, 13.17, 19.31], [2.22, 8.98, 19.48], [5.31, 11.26, 19.48], [3.98, 15.31, 20.76], [0.88, 13.03, 20.76], [5.95, 9.12, 20.93], [2.86, 11.12, 20.93], [2.86, 15.17, 23.16], [5.95, 13.17, 23.16], [0.88, 8.98, 23.33], [3.98, 11.26, 23.33], [5.27, 15.34, 24.6], [2.17, 13.0, 24.59], [3.42, 9.07, 24.65], [0.15, 11.09, 24.9], [6.2, 15.32, 27.05], [3.1, 13.05, 27.04], [2.26, 8.92, 26.96], [5.13, 11.28, 27.42], [3.91, 15.23, 28.44], [0.81, 13.14, 28.44], [0.11, 9.19, 28.75], [2.52, 10.92, 28.69], [5.28, 9.34, 42.55], [3.73, 10.96, 42.76], [3.73, 10.96, 40.39], [5.28, 9.34, 40.41], [5.28, 9.34, 38.13], [3.73, 10.96, 38.13], [3.73, 10.97, 35.84], [5.28, 9.35, 35.91], [5.29, 9.36, 33.63], [3.73, 10.96, 33.53], [3.75, 10.97, 31.32], [5.25, 9.37, 31.42], [5.28, 6.11, 42.55], [3.73, 7.72, 42.76], [3.73, 7.72, 40.39], [5.28, 6.11, 40.41], [5.28, 6.11, 38.13], [3.73, 7.73, 38.13], [3.73, 7.72, 35.83], [5.28, 6.1, 35.92], [5.27, 6.1, 33.65], [3.73, 7.73, 33.53], [3.72, 7.7, 31.31], [5.28, 6.1, 31.4], [5.28, 2.87, 42.55], [3.73, 4.49, 42.76], [3.73, 4.48, 40.39], [5.28, 2.87, 40.41], [5.28, 2.87, 38.13], [3.73, 4.49, 38.13], [3.73, 4.48, 35.83], [5.28, 2.86, 35.91], [5.27, 2.86, 33.63], [3.72, 4.48, 33.49], [3.72, 4.45, 31.28], [5.3, 2.9, 31.45], [5.28, 15.82, 42.55], [3.73, 1.25, 42.76], [3.73, 1.25, 40.39], [5.28, 15.82, 40.41], [5.28, 15.82, 38.13], [3.73, 1.25, 38.13], [3.73, 1.25, 35.85], [5.28, 15.82, 35.91], [5.27, 15.83, 33.63], [3.73, 1.25, 33.49], [3.81, 1.27, 31.02], [5.3, 15.79, 31.46], [5.28, 12.58, 42.55], [3.73, 14.2, 42.76], [3.73, 14.2, 40.39], [5.28, 12.58, 40.41], [5.28, 12.58, 38.13], [3.73, 14.2, 38.13], [3.73, 14.21, 35.83], [5.28, 12.58, 35.91], [5.29, 12.57, 33.63], [3.73, 14.2, 33.52], [3.72, 14.25, 31.31], [5.27, 12.56, 31.37], [2.19, 9.34, 42.55], [0.64, 10.96, 42.76], [0.63, 10.96, 40.39], [2.18, 9.34, 40.41], [2.18, 9.34, 38.13], [0.63, 10.96, 38.13], [0.63, 10.96, 35.86], [2.18, 9.35, 35.91], [2.18, 9.35, 33.63], [0.64, 10.96, 33.49], [0.71, 10.94, 31.01], [2.2, 9.31, 31.45], [2.19, 6.11, 42.55], [0.64, 7.72, 42.76], [0.63, 7.72, 40.39], [2.18, 6.11, 40.41], [2.18, 6.11, 38.13], [0.63, 7.73, 38.13], [0.63, 7.73, 35.83], [2.18, 6.11, 35.92], [2.17, 6.11, 33.65], [0.63, 7.73, 33.49], [0.62, 7.76, 31.28], [2.18, 6.11, 31.4], [2.19, 2.87, 42.55], [0.64, 4.49, 42.76], [0.63, 4.48, 40.39], [2.18, 2.87, 40.41], [2.18, 2.87, 38.13], [0.63, 4.49, 38.13], [0.63, 4.49, 35.83], [2.18, 2.86, 35.91], [2.2, 2.85, 33.63], [0.63, 4.48, 33.54], [0.62, 4.5, 31.31], [2.15, 2.84, 31.42], [2.19, 15.82, 42.55], [0.64, 1.25, 42.76], [0.63, 1.25, 40.39], [2.18, 15.82, 40.41], [2.18, 15.82, 38.13], [0.63, 1.25, 38.13], [0.63, 1.24, 35.84], [2.18, 15.82, 35.91], [2.19, 15.83, 33.63], [0.63, 1.25, 33.53], [0.65, 1.24, 31.32], [2.17, 15.84, 31.37], [2.19, 12.58, 42.55], [0.64, 14.2, 42.76], [0.63, 14.2, 40.39], [2.18, 12.58, 40.41], [2.18, 12.58, 38.13], [0.63, 14.2, 38.13], [0.63, 14.2, 35.83], [2.18, 12.58, 35.91], [2.17, 12.58, 33.63], [0.64, 14.2, 33.52], [0.63, 14.15, 31.3], [2.21, 12.61, 31.46]], "largest_force_eV_per_A": 0.068}, "notes_on_the_results": {"warnings": ["The Fermi level has reached r²SCAN's own valence band, whose carriers hold it back, so the barriers are less sure. The edges are read just behind the relaxed atoms.", "A negative barrier's size isn't reliable, since the edges were corrected after the charge had settled, and the k-mesh misses the band's extremum. It means that there is little or no barrier, and that the other is about the gap.", "The comparison with measurements had no search of the whole zone, and took every spin–orbit shift from r²SCAN, so it doesn't test how the edges of ZnSb are found here."]}, "run_times": ["structure search with the learned potential PET-MAD and D3 (216 atoms): 436 s on 16 vCPUs (AMD EPYC).", "r²SCAN+rVV10 potentials and edges of a bulk crystal in our DFT code (16 atoms): 7 s on 16 vCPUs (AMD EPYC).", "HSE06 band edges of a bulk crystal in our DFT code (16 atoms): 23 s on 16 vCPUs (AMD EPYC).", "r²SCAN+rVV10 relaxation of a slab in our DFT code, 3 runs (96 to 216 atoms): 160 to 1,969 s each on 16 vCPUs (AMD EPYC, Intel Xeon).", "r²SCAN+rVV10 single point of a slab in our DFT code (216 atoms): 573 s on 60 vCPUs (Intel Xeon).", "r²SCAN+rVV10 single point of a slab in our DFT code, 2 runs (96 to 120 atoms): 130 to 217 s each on 16 vCPUs (AMD EPYC).", "HSE06 band edges of ZnSb, at listed points and over the zone, in our DFT code (16 atoms): 21 s on 16 vCPUs (AMD EPYC)."]}